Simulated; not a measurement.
{"formula": "Sc4IrBi2", "space_group": "I4/mcm", "property": "magnetic ground state among collinear orders", "method": {"name": "r²SCAN", "program": "dft", "known_error": "On metals with no moment on V to Ni or in an f shell in our tests, it told rightly whether a magnet has a net moment or is an antiferromagnet in 4 of 7, gave moments to 7 of 18 that have no magnetic order, and made weak magnets' moments several times too large. Its competing phases and elements may have used any of our builds. Put on one zero, their energies agreed within 0.13 meV per atom in nine of ten, but about one magnetic run in fifty ended in another state."}, "notes": ["The moments are spins alone, and a site's is that within a sphere whose radius is about 0.4 of its atom's shortest bond.", "The values with spin–orbit coupling rest on a further run, with no atom moved and the spins started along c. All the others leave it out."], "caution": "Some of these results are doubtful; see the notes after them.", "values": {"magnetic_order": "ferromagnetic", "kind_of_order_is_decided_in_this_method": false, "net_moment_μB_per_formula_unit": 0.99, "magnetisation_T": 0.067, "site_moments_μB": {"Sc": 0.13, "Ir": -0.06}, "spin_polarisation_at_fermi_level_percent": -89, "with_spin_orbit": {"net_spin_moment_μB_per_formula_unit": 0.79}, "without_it_on_the_same_k_points": {"net_spin_moment_μB_per_formula_unit": 0.98}, "list_of_orders": [{"order": "parallel spins", "energy_meV_per_magnetic_atom": 0}, {"order": "no moments", "energy_meV_per_magnetic_atom": 15.2}]}, "structure": {"cell": {"a": 11.081, "c": 5.585}, "sites": [["Sc", "16k", 0.0798, 0.1974, 0], ["Ir", "4a", 0, 0, 0.25], ["Bi", "8h", 0.1441, 0.6441, 0]], "relaxed_in": "r²SCAN", "starting_structure": "a guess, made by putting other elements into another crystal's structure, and relaxing or resizing it with learned potentials"}, "ground_state": {"method": "r²SCAN", "program": "dft", "energy_above_hull_meV_per_atom": 0}, "notes_on_the_results": {"notes": ["A rougher run with slight opposed spins ended close enough in energy to parallel spins that those may not be the lowest, so the kind of order isn't decided.", "By their coarse meshes of k-points, the list's energies can be several meV off.", "The polarisation is averaged over about 0.1 eV, and is negative since it favours the minority spin.", "DFT often gives a metal weak moments that the real one lacks, so this one's may not be real.", "This is the lowest state found from seven collinear starts. The list's distances and energies, per Sc, are from rougher runs with fewer k-points, on the structure relaxed from parallel spins. With the two compared states relaxed and with the full k-points, the best other state lies 15.6 meV per Sc higher. One rougher run, whose opposed spins are slight within the atomic spheres, ended 5.0 meV per Sc above parallel spins, and isn't counted among the other states. So parallel spins may lead by less or not at all.", "The majority spin has a gap of 0.58 eV, with the Fermi level within 0.05 eV of its lower edge.", "Spin–orbit coupling takes the ground state's density of states at the Fermi level from 0.33 to 0.58 per eV per atom. So large a change may come from a sharp peak, and is then unreliable."]}}